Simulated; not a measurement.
{"formula": "NbS2I2", "space_group": "P-1", "property": "band gap", "method": {"name": "HSE06, without phonons or spin–orbit coupling, but for the values that name the coupling", "program": "dft", "known_error": "We have no test on such crystals, and in our tests on other compounds of early transition metals HSE06 was usually wider than the measured gap, mostly an edge of absorption, by 0.4 to 1.0 eV."}, "notes": ["HSE06's band edges were sought on its k-mesh, at points where the ground state's bands lie at or near their edges, and where its own levels pointed to a narrower gap. So a place that symmetry doesn't fix is usually taken from those bands, and is only rough.", "The change that spin–orbit coupling makes to the gap is from HSE06 made self-consistent with it.", "Coordinates of k are in the reciprocal axes of the conventional cell."], "structure": {"cell": {"a": 6.839, "b": 6.856, "c": 7.876, "alpha": 88.9, "beta": 115.73, "gamma": 117.23}, "sites": [["Nb", "2i", 0.123, 0.3796, 0.0012], ["S", "2i", 0.1539, 0.551, 0.2948], ["S", "2i", 0.18, 0.7248, 0.8744], ["I", "2i", 0.2718, 0.0803, 0.2394], ["I", "2i", 0.3306, 0.3129, 0.7593]], "relaxed_in": "r²SCAN+rVV10", "starting_structure": "a guess, made by putting other elements into another crystal's structure, and relaxing or resizing it with learned potentials"}, "values": {"band_gap_eV": 2.19, "gap_type": "indirect", "valence_top_at": "near k = (−0.28, 0.26, 0.49)", "conduction_bottom_at": "zone-boundary point k = (−0.5, 0.5, 0.5)", "least_direct_gap_eV": 2.26, "least_direct_gap_at": "zone-boundary point k = (−0.5, 0.5, 0.5)", "band_gap_with_spin_orbit_eV": 2.16, "least_direct_gap_with_spin_orbit_eV": 2.22}, "ground_state": {"method": "r²SCAN+rVV10", "program": "dft", "energy_above_hull_meV_per_atom": 0, "band_gap_eV": 1.54, "band_gap_with_spin_orbit_eV": 1.51, "magnetic_order": "none"}, "notes_on_the_results": {"notes": ["At their nearest, the two edges' k-points lie 0.26 Å⁻¹ apart."]}, "run_times": {"this_property": ["HSE06 single point with band energies, 2 runs (10 atoms): 18 s (18 k-points, bands at 2 k-points) and 37 s (48 k-points, bands at 5 k-points) on 16 vCPUs (Intel Xeon).", "HSE06+SOC single point with band energies (10 atoms, 18 k-points, bands at 2 k-points): 1.8 min on 16 vCPUs (Intel Xeon).", "Together these used 43 vCPU-minutes."]}}